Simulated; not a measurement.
{"material": "R-3m RbLuS₂(10-14) on P-4m2 AlGaAs₂(100) [zincblende (110)]", "family": "junctions of semiconductors and insulators", "design": {"substrate": "AlGaAs2", "film": "RbLuS2", "fit": 1}, "method": "One abrupt interface between two stoichiometric slabs in vacuum, at 0 K, with the film strained to the substrate. Indices are on the axes of each space group's standard setting. Each crystal was relaxed beforehand in r²SCAN+rVV10 in VASP. The learned potential PET-MAD ranked its faces and endings, and with D3 chose the arrangement, and but for magnetic metals and some other magnets set the film's thinning and inner displacements and each slab's far face, which DFT holds as they are. r²SCAN+rVV10 in our DFT code (PAW, 480 eV, dipole correction) relaxed up to 6 Å on each side of the interface, and the same atoms of each slab alone, for up to three pairs of endings. The values are those of the pair with the highest work of separation less the cost of its two cuts, which is the potential's less what the bare slabs gain in DFT. Band edges are those of the unstrained bulk crystals in HSE06, plus any spin–orbit shift from r²SCAN in VASP, lined up by the atoms' potentials in each slab's middle, and followed to the interface along any field there.", "check_against_measurements": {"summary": "The valence offsets were compared with published measurements on 103 pairs, whatever face was measured, and the conduction offsets on 40, many of them derived from measured gaps. They were 0.91 and 0.93 eV off (root mean square). Half of the valence offsets were within 0.38 eV, but 19 missed by over 1 eV, and the worst by 3.9 eV. Sorted afterwards, those with a face that is said to be made neutral by a partly filled plane, or with a warning of a field, did no better than predicting no change, and those with a gap of over 6 eV were about 1.2 eV off. The work and the dipole are unchecked. About a fifth of the library was added after this comparison: most of its magnets, ordered alloys and semimetals, every crystal of over 24 atoms, and those with Pr, Nd or a noble gas.", "properties": {"valence offset": {"bar": "missed, with a mean error in a change of 0.92 eV, against a bar of 0.35 and 1.76 for predicting no change", "least_change_taken_as_resolved": "0.95 eV"}, "conduction offset": {"bar": "missed, with a mean error in a change of 0.70 eV, against a bar of 0.35 and 1.42 for predicting no change", "least_change_taken_as_resolved": "0.95 eV"}}}, "known_limit": "Where our DFT code holds a lanthanide's 4f shell in the core, it uses pslibrary's PAW files with an added f projector. That projector was set by agreement with VASP, so a repeat in VASP isn't wholly independent.", "warnings": ["Under this face, AlGaAs₂'s ordered cell has planes with unlike shares of Ga and Al, where a random alloy's are alike. So its bare levels and the values belong to this ordering and ending, and needn't be the alloy's.", "The 4f electrons of Lu are held in the core, as for a trivalent atom, by pslibrary's PAW files with an added f projector that was set by agreement with VASP.", "AlGaAs₂ is a small ordered cell, which stands for a crystal whose mixed atoms are usually disordered. Its gap and band edges may differ from a random one's by a few tenths of an eV.", "Nothing tests how far the two crystals would react in time, or whether this interface could be grown. Other faces, endings or oxygen contents can give very different values."], "substrate": {"formula": "AlGaAs2", "space_group": "P-4m2", "lattice_lengths_A": [3.996, 3.996, 5.672], "face": "(100)", "cells_in_the_ending": 1, "outer_planes_before_relaxing": "AlAs, GaAs at 2.0 Å", "on_the_relaxed_bare_face": "each element's outermost atom lies at a depth of 0.0 Å for As, 0.7 Å for Al and 2.2 Å for Ga", "hse06_gap_eV": 1.75, "r2scan_rvv10_gap_without_spin_orbit_coupling_eV": 1.46, "spin_orbit_coupling_included": true, "bare_ionisation_energy_eV": 5.41, "bare_electron_affinity_eV": 3.66}, "film": {"formula": "RbLuS2", "space_group": "R-3m", "lattice_lengths_A": [3.949, 3.949, 22.801], "face": "(10-14)", "cells_in_the_ending": 1, "outer_planes_before_relaxing": "RbLuS, S at 0.5 Å, RbLuS at 3.1 Å", "on_the_relaxed_bare_face": "each element's outermost atom lies at a depth of 0.0 Å for Rb, 0.1 Å for S and 0.6 Å for Lu", "note": "The lattice lengths are the unstrained crystal's, and the bare levels the strained film's.", "hse06_gap_eV": 3.23, "r2scan_rvv10_gap_without_spin_orbit_coupling_eV": 2.69, "spin_orbit_coupling_included": true, "bare_ionisation_energy_eV": 4.96, "bare_electron_affinity_eV": 1.73}, "fit": "2 cells of RbLuS₂(10-14) on 3 of AlGaAs₂(100), with [1-210] along [010], in 68.0 Å² and 128 atoms; the film is strained by +1.2% and −4.0% in the plane and +1.1% along its normal", "values": {"valence_offset_eV": -1.19, "conduction_offset_eV": 0.29, "work_of_separation_J_per_m2": 0.73, "shortest_distance_across_A": 2.33, "interface_dipole_eV": -1.65, "alignment": "straddling (type I), with the lower conduction edge in AlGaAs₂ and the higher valence edge in AlGaAs₂"}, "standard_errors": {}, "definitions": {"valence_offset_eV": "The film's valence edge less the substrate's.", "conduction_offset_eV": "The film's conduction edge less the substrate's.", "work_of_separation_J_per_m2": "The energy to part the interface into two relaxed slabs, with the film still strained.", "shortest_distance_across_A": "The shortest distance between an atom of the substrate and one of the film.", "interface_dipole_eV": "How far joining raises the film's levels against the substrate's, from where a common vacuum level puts them."}, "search": ["the learned potential PET-MAD, with D3's dispersion, relaxed 32 placings of 2 pairs of endings, and has a work of separation of 0.72 J/m² for this one", "AlGaAs₂ ends, before relaxing and in one cell of its face, in AlAs, GaAs at 2.0 Å", "RbLuS₂ ends, before relaxing and in one cell of its face, in RbLuS, S at 0.5 Å, RbLuS at 3.1 Å", "AlGaAs₂'s indices are on its ordered cell's axes, and its (100) is the (110) face of its parent zincblende"], "other_endings": ["in the same DFT with AlGaAs₂ ending in GaAs, AlAs at 2.0 Å, which ranks 0.18 J/m² behind: valence offset −1.01 eV, conduction offset +0.47 eV, dipole −1.56 eV and work of separation 0.55 J/m², with a bare ionisation energy of 5.51 eV for AlGaAs₂ and S–Ga nearest across (its joined cell's furthest atom, of S, moved 1.02 Å)"], "bonding": "shortest distance across 2.33 Å (S–Al, the film's atom first); contacts within 1.17 times their covalent radii and 0.7 Å of both atoms' shortest: S–Al 2.9 per nm² at 2.33–2.37 Å, Lu–As 2.9 per nm² at 2.91 Å, Rb–As 2.9 per nm² at 3.11–3.31 Å, Rb–Ga 1.5 per nm² at 3.88 Å", "structure": {"cell_A": [[3.996, 0.0, 0.0], [0.0, 17.016, 0.0], [0.0, 0.0, 57.6]], "symbols": "Ga As Al As Ga As Al As Ga As Al As Ga As Al As Ga As Al As Ga As Al As Ga As Al As Ga As Al As Ga As Al As Ga As Al As Ga As Al As Ga As Al As Ga As Al As Ga As Al As Ga As Al As Ga As Al As Ga As Al As Ga As Al As S Rb Lu S S Rb Lu S S Rb Lu S S Rb Lu S S Rb Lu S S Rb Lu S S Rb Lu S S Rb Lu S S Rb Lu S S Rb Lu S S Rb Lu S S Rb Lu S S Rb Lu S S Rb Lu S", "substrate_atoms": 72, "positions_from_the_learned_potential_A": [[3.99, 16.6, 7.87], [1.99, 4.08, 7.18], [2.0, 2.85, 9.31], [3.99, 1.43, 9.43], [0.0, 17.0, 11.43], [2.0, 4.22, 11.38], [2.0, 2.84, 13.41], [0.0, 1.42, 13.41], [0.0, 0.0, 15.4], [2.0, 4.25, 15.4], [2.0, 2.84, 17.4], [0.0, 1.42, 17.4], [0.0, 0.0, 19.4], [2.0, 4.25, 19.4], [2.0, 2.84, 21.4], [0.0, 1.42, 21.4], [0.0, 0.0, 23.4], [2.0, 4.25, 23.4], [1.99, 2.95, 25.52], [3.99, 1.52, 25.36], [3.99, 16.97, 27.18], [2.0, 4.17, 27.77], [2.0, 2.19, 29.52], [0.0, 0.87, 29.37], [3.99, 5.25, 7.87], [1.99, 9.75, 7.18], [2.0, 8.52, 9.31], [3.99, 7.1, 9.43], [0.0, 5.65, 11.43], [2.0, 9.89, 11.38], [2.0, 8.51, 13.41], [0.0, 7.09, 13.41], [0.0, 5.67, 15.4], [2.0, 9.92, 15.4], [2.0, 8.51, 17.4], [0.0, 7.09, 17.4], [0.0, 5.67, 19.4], [2.0, 9.92, 19.4], [2.0, 8.51, 21.4], [0.0, 7.09, 21.4], [0.0, 5.67, 23.4], [2.0, 9.92, 23.4], [2.0, 8.46, 25.41], [3.99, 7.01, 25.49], [0.01, 5.69, 27.64], [1.99, 10.01, 27.32], [2.0, 8.77, 29.39], [0.0, 7.37, 29.48], [3.99, 10.93, 7.87], [1.99, 15.43, 7.18], [2.0, 14.19, 9.31], [3.99, 12.78, 9.43], [0.0, 11.33, 11.43], [2.0, 15.56, 11.38], [2.0, 14.18, 13.41], [0.0, 12.76, 13.41], [0.0, 11.34, 15.4], [2.0, 15.59, 15.4], [2.0, 14.18, 17.4], [0.0, 12.76, 17.4], [0.0, 11.34, 19.4], [2.0, 15.59, 19.4], [2.0, 14.18, 21.4], [0.0, 12.76, 21.4], [0.0, 11.34, 23.4], [2.0, 15.59, 23.4], [1.99, 14.11, 25.27], [3.99, 12.77, 25.32], [3.99, 11.38, 27.31], [2.0, 15.61, 27.13], [1.98, 13.9, 28.76], [3.98, 12.74, 29.35], [2.0, 14.15, 50.32], [0.01, 3.08, 50.42], [0.0, 15.78, 49.81], [2.0, 0.61, 49.79], [0.0, 15.81, 47.24], [2.01, 13.32, 47.14], [2.0, 0.63, 47.1], [0.01, 2.38, 46.84], [2.0, 0.45, 44.41], [0.01, 15.01, 44.13], [0.0, 2.25, 44.13], [2.0, 4.05, 43.85], [0.0, 2.13, 41.45], [2.0, 16.7, 41.17], [2.0, 3.94, 41.16], [0.01, 14.25, 40.89], [2.0, 3.82, 38.48], [0.01, 1.37, 38.2], [0.0, 14.13, 38.2], [2.0, 15.94, 37.93], [0.01, 13.95, 35.51], [2.01, 3.09, 35.05], [2.01, 15.76, 35.2], [0.01, 0.52, 34.89], [2.01, 15.55, 32.49], [0.06, 12.77, 32.46], [0.01, 0.3, 32.21], [2.0, 2.2, 31.9], [2.0, 5.65, 50.32], [0.01, 11.59, 50.42], [0.0, 7.28, 49.81], [2.0, 9.12, 49.79], [0.0, 7.3, 47.24], [2.01, 4.81, 47.14], [2.0, 9.13, 47.1], [0.01, 10.89, 46.84], [2.0, 8.95, 44.41], [0.01, 6.5, 44.13], [0.0, 10.76, 44.13], [2.0, 12.56, 43.85], [0.0, 10.64, 41.45], [2.0, 8.19, 41.17], [2.0, 12.45, 41.16], [0.01, 5.74, 40.89], [2.0, 12.33, 38.48], [0.01, 9.88, 38.2], [0.0, 5.63, 38.2], [2.0, 7.43, 37.93], [0.01, 5.46, 35.59], [2.01, 11.44, 35.34], [2.0, 7.19, 35.27], [0.01, 9.03, 34.8], [2.0, 6.66, 32.73], [0.01, 4.62, 31.35], [0.0, 8.34, 32.2], [2.0, 10.0, 31.38]], "relaxed_positions_A": [[3.99, 16.6, 7.87], [1.99, 4.08, 7.18], [2.0, 2.85, 9.31], [3.99, 1.43, 9.43], [0.0, 17.0, 11.43], [2.0, 4.22, 11.38], [2.0, 2.84, 13.41], [0.0, 1.42, 13.41], [0.0, 0.0, 15.4], [2.0, 4.25, 15.4], [2.0, 2.84, 17.4], [0.0, 1.42, 17.4], [0.0, 0.0, 19.4], [2.0, 4.25, 19.4], [2.0, 2.84, 21.4], [0.0, 1.42, 21.4], [0.0, 0.0, 23.4], [2.0, 4.25, 23.4], [2.0, 2.95, 25.53], [4.0, 1.52, 25.35], [4.0, 16.97, 27.19], [2.0, 4.17, 27.78], [2.0, 2.18, 29.54], [0.0, 0.87, 29.38], [3.99, 5.25, 7.87], [1.99, 9.75, 7.18], [2.0, 8.52, 9.31], [3.99, 7.1, 9.43], [0.0, 5.65, 11.43], [2.0, 9.89, 11.38], [2.0, 8.51, 13.41], [0.0, 7.09, 13.41], [0.0, 5.67, 15.4], [2.0, 9.92, 15.4], [2.0, 8.51, 17.4], [0.0, 7.09, 17.4], [0.0, 5.67, 19.4], [2.0, 9.92, 19.4], [2.0, 8.51, 21.4], [0.0, 7.09, 21.4], [0.0, 5.67, 23.4], [2.0, 9.92, 23.4], [2.0, 8.46, 25.42], [4.0, 7.0, 25.49], [0.0, 5.69, 27.64], [2.0, 10.01, 27.33], [2.0, 8.76, 29.41], [0.0, 7.35, 29.49], [3.99, 10.93, 7.87], [1.99, 15.43, 7.18], [2.0, 14.19, 9.31], [3.99, 12.78, 9.43], [0.0, 11.33, 11.43], [2.0, 15.56, 11.38], [2.0, 14.18, 13.41], [0.0, 12.76, 13.41], [0.0, 11.34, 15.4], [2.0, 15.59, 15.4], [2.0, 14.18, 17.4], [0.0, 12.76, 17.4], [0.0, 11.34, 19.4], [2.0, 15.59, 19.4], [2.0, 14.18, 21.4], [0.0, 12.76, 21.4], [0.0, 11.34, 23.4], [2.0, 15.59, 23.4], [2.0, 14.12, 25.28], [3.99, 12.76, 25.32], [3.99, 11.38, 27.31], [2.0, 15.62, 27.15], [1.99, 13.93, 28.81], [3.98, 12.74, 29.35], [2.0, 14.15, 50.32], [0.01, 3.08, 50.42], [0.0, 15.78, 49.81], [2.0, 0.61, 49.79], [0.0, 15.8, 47.24], [2.01, 13.31, 47.14], [2.0, 0.62, 47.1], [0.01, 2.37, 46.84], [2.0, 0.44, 44.41], [0.01, 15.0, 44.13], [0.01, 2.24, 44.13], [2.01, 4.05, 43.85], [0.01, 2.13, 41.45], [2.01, 16.69, 41.17], [2.0, 3.93, 41.17], [0.01, 14.24, 40.89], [2.0, 3.82, 38.48], [0.01, 1.37, 38.2], [0.01, 14.13, 38.2], [2.01, 15.93, 37.93], [0.01, 13.96, 35.52], [2.01, 3.1, 35.05], [2.01, 15.75, 35.21], [0.01, 0.51, 34.88], [2.01, 15.54, 32.48], [0.04, 12.77, 32.47], [0.01, 0.29, 32.23], [2.0, 2.19, 31.92], [2.0, 5.64, 50.32], [0.01, 11.58, 50.42], [0.0, 7.27, 49.81], [2.0, 9.11, 49.79], [0.0, 7.29, 47.24], [2.01, 4.8, 47.14], [2.0, 9.13, 47.1], [0.01, 10.88, 46.84], [2.0, 8.95, 44.41], [0.01, 6.5, 44.13], [0.01, 10.75, 44.13], [2.01, 12.55, 43.85], [0.01, 10.64, 41.45], [2.01, 8.18, 41.17], [2.0, 12.44, 41.17], [0.01, 5.73, 40.89], [2.0, 12.32, 38.48], [0.01, 9.87, 38.2], [0.01, 5.62, 38.2], [2.01, 7.42, 37.93], [0.01, 5.47, 35.6], [2.01, 11.44, 35.34], [2.0, 7.19, 35.28], [0.01, 9.01, 34.81], [2.0, 6.68, 32.74], [0.01, 4.62, 31.37], [0.0, 8.34, 32.23], [2.0, 9.98, 31.39]], "largest_force_eV_per_A": 0.029}, "notes_on_the_results": {"warnings": ["In the slab of RbLuS₂, the elements' potentials have shifted from the bulk's by amounts that differ by 0.35 eV, and their mean places its edges."]}, "run_times": ["structure search with the learned potential PET-MAD and D3 (128 atoms): 239 s on 16 vCPUs (AMD EPYC).", "r²SCAN+rVV10 potentials and edges of a bulk crystal in our DFT code (4 atoms): 7 s on 16 vCPUs (Intel Xeon).", "HSE06 band edges of a bulk crystal in our DFT code (4 atoms): 9 s on 16 vCPUs (AMD EPYC).", "r²SCAN+rVV10 potentials and edges of a bulk crystal in our DFT code (4 atoms): 9 s on 16 vCPUs (AMD EPYC).", "HSE06 band edges of a bulk crystal in our DFT code (4 atoms): 22 s on 16 vCPUs (AMD EPYC).", "r²SCAN+rVV10 relaxation of a slab in our DFT code, 3 runs (56 to 128 atoms): 76 to 1,120 s each on 16 vCPUs (AMD EPYC).", "r²SCAN+rVV10 single point of a slab in our DFT code, 3 runs (56 to 128 atoms): 140 to 710 s each on 16 vCPUs (AMD EPYC, Intel Xeon).", "r²SCAN+rVV10 relaxation of a slab in our DFT code, 2 runs (72 atoms): 40 to 78 s each on 16 vCPUs (AMD EPYC).", "r²SCAN+rVV10 single point of a slab in our DFT code, 2 runs (72 atoms): 54 to 104 s each on 16 vCPUs (AMD EPYC, Intel Xeon)."]}